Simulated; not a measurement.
{"reaction": "Cu(dmap)2 + Al(CH3)3 → Cu(dmap)(CH3) + Al(dmap)(CH3)2", "what": "Exchange of ligands in the gas: dmap on Cu changes places with CH3 on the Al of Al(CH3)3.", "abbreviations": {"dmap": "1-dimethylamino-2-propoxide, C5H12NO"}, "about": "One reaction of two uncharged molecules in the gas. The first is a precursor for atomic layer or chemical vapour deposition, a fragment of one or the product of its earlier exchanges, and the other a co-reactant, etchant, by-product or radical that it may meet. Such reactions run where doses overlap, and are only analogues of those on a surface. The reaction was listed by rule, so the same pair may react faster in another way, and its molecules may never have been made. Each is taken as a monomer, though some, such as BH3 and many of Al's, dimerise. Formulas show which atoms are joined, and no multiple bonds.", "method": {"program": "PySCF 2.15.1, in Gaussian basis sets with density fitting. Elements beyond Kr have scalar-relativistic core potentials, and lighter ones no relativity.", "search": "The learned potential OrbMol-v2 searched each molecule's shapes, conformers and spins. It sought the path from random guesses with the bonds half made, and by drawing the free molecules together, and followed each saddle down on both sides. Isomers of one complex are taken to interconvert freely.", "structures": "The lowest few forms of each molecule and the lowest path's saddles were relaxed in ωB97X-D3(BJ), in def2-TZVP with def2-SVP on C and H. So were that path's intermediates, and the reactants' complex and the deepest one where the potential binds them by over 34 kJ/mol, in one whole spin. That functional also gave the harmonic vibrations (by finite differences), the dipoles, the Mayer bond orders and the Hirshfeld charges, whose free atoms are spherical, spin-restricted Hartree–Fock ones.", "energies": "Single points on those structures in def2-TZVPD, with no counterpoise correction. ωB97M-V is the main method, and each molecule has the spin that is lowest in it. Open shells are unrestricted, and so is a singlet saddle, pair's complex or molecule with a partly filled d shell, where ωB97X-D3(BJ) finds that lower. Those states were tested for stability only in that functional, from which the others start. The d⁰ molecules of Cr, Ru and Os were tested too, unless a doubt says otherwise, but are taken as open shells only where all four functionals prefer that by 8 kJ/mol or more, since exact exchange favours it. Other singlet molecules are restricted and untested. r²SCAN has no exact exchange, and usually puts barriers too low. Spin–orbit coupling is left out, but for the levels of free O, OH and halogen atoms, which are from separate first-order PBE0 runs in our DFT code.", "thermal_terms": "Ideal gases at 1 bar, of rigid rotors with unscaled harmonic vibrations, each in one conformer. The entropy of modes under about 100 cm⁻¹ is damped by Grimme's formula. All the methods share these terms.", "rates": "Transition-state theory from the free reactants over each saddle, with Eckart's tunnelling. That is in series with their meeting, as hard spheres 5 Å across, and with the products' parting, by detailed balance with such a meeting (or for a single product, with its falling apart at kT/h). They're forward rates, in the limit of high pressure, with any complex in a steady state. An error of 10 kJ/mol changes one eightfold at 300 °C. The shared entropies' error can be tenfold too, and isn't in the spread."}, "known_errors": ["Against measurements on small molecules, ωB97M-V missed three of our five marks. Its reaction enthalpies are off by 7 kJ/mol on average (8%) in 27 cases with no transition metal, which passed, and by 20 (24%) in 14 with one, which missed. Its 16 rates of abstraction are off threefold on average, which passed. Its 12 other rates are off twentyfold, and their changes between like cases by 106%, which missed. The worst are its only two of transition metals: Ti(NMe2)4 with NH3 is ten million times too slow, for no known reason, and Fe(CO)4 with H2, which changes spin, 20,000 times too fast. Its 20 activation energies are off by 7 kJ/mol (42%), which missed. In that order CCSD(T), which lacks that Ti case, is off by 6%, 16%, elevenfold, eightfold and 21%. Four more cases have no calculated rate. Nearly all the rates are of silanes and germanes, and none is of Mo, W, Ru, Rh or Ir, nor of an exchange between centres, a silylation, an addition to an oxo or a transfer of O.", "In 47 random cases with a rate, most of them small, a separate search from other random starts gave one over ten times higher in 1 (2%), by 300,000 times, and over ten times lower in 2.", "DFT refines only the potential's lowest saddle for a stage, unless that fails. "], "molecules": {"Cu(dmap)2": {"spin": "doublet", "reacting_bonds": ["Cu–O 1.88 Å, order 0.75; summed over that group's 2 donor atoms, 1.17"], "charges_e": ["Cu +0.57"], "dipole_D": 0.18, "symmetry_number": 2}, "Al(CH3)3": {"spin": "singlet", "reacting_bonds": ["Al–C 1.96 Å, order 1.05"], "dipole_D": 0.01, "symmetry_number": 6}, "Cu(dmap)(CH3)": {"spin": "doublet", "reacting_bonds": ["Cu–C 1.93 Å, order 1.02"], "charges_e": ["Cu +0.56"], "dipole_D": 4.43, "symmetry_number": 1}, "Al(dmap)(CH3)2": {"spin": "singlet", "reacting_bonds": ["Al–O 1.76 Å, order 0.96; summed over that group's 2 donor atoms, 1.43"], "charges_e": ["Al +0.46"], "dipole_D": 5.09, "symmetry_number": 1}}, "reaction_enthalpy_at_298_K_kJ_mol": {"ωB97M-V": -68.3, "PW6B95-D3(BJ)": -70.0, "PBE0-D3(BJ)": -67.4, "r²SCAN-D4": -65.2, "range": "4.8 kJ/mol, 7% of their mean size", "signs": "agree"}, "of_which_zero_point_kJ_mol": 5.0, "reaction_entropy_at_298_K_J_mol_K": 10.9, "ωB97M-V_reaction_free_energy_at_1_bar_kJ_mol": {"100 °C": -73.3, "200 °C": -76.0, "300 °C": -78.9, "400 °C": -82.0}, "paths": [{"whole_spin": "doublet", "tries": 264, "path": "The lowest that one search found. A lower one may exist.", "another_search": "Those tries were in two searches, and the other's path is 3.4 powers of ten slower at 300 °C in ωB97M-V.", "stages": [{"imaginary_mode_cm-1": "120i", "enthalpy_over_the_free_reactants_at_298_K_kJ_mol": {"ωB97M-V": -61.8, "PW6B95-D3(BJ)": -75.7, "PBE0-D3(BJ)": -59.1, "r²SCAN-D4": -63.1, "range": "16.6 kJ/mol, 26% of their mean size", "signs": "agree"}, "of_which_zero_point_kJ_mol": 11.9, "entropy_at_298_K_J_mol_K": -221.6, "parting": ["Cu–O 2.26 Å, order 0.23", "Al–C 2.17 Å, order 0.52"], "forming": ["Cu–C 2.11 Å, order 0.63", "Al–O 1.80 Å, order 0.70; summed over that group's 2 donor atoms, 0.87"], "other_bonds_between_the_two": ["Cu–Al 2.45 Å, order 0.21", "Cu–C 2.60 Å, order 0.18"], "charge_on_the_first_reactants_atoms_e": 0.26, "spin_on_them": 0.84, "structure_Å": "Cu 0.00 0.00 0.00; C 1.12 -0.26 -3.83; H 2.07 -0.49 -4.33; H 0.99 0.84 -3.78; H 0.29 -0.67 -4.43; C 1.07 -0.84 -2.42; H 1.21 -1.94 -2.51; O -0.15 -0.55 -1.80; C 2.22 -0.30 -1.57; H 2.26 0.80 -1.68; H 3.20 -0.71 -1.87; N 1.96 -0.57 -0.14; C 2.01 -2.02 0.14; H 1.86 -2.17 1.22; H 1.22 -2.54 -0.41; H 2.99 -2.43 -0.14; C 2.89 0.14 0.74; H 2.88 1.21 0.50; H 2.55 0.02 1.78; H 3.91 -0.25 0.63; C 0.58 -2.06 3.94; H 0.51 -1.26 4.69; H 1.62 -2.10 3.58; H 0.34 -3.02 4.42; C -0.38 -1.77 2.79; H -0.27 -2.57 2.03; O -0.06 -0.53 2.19; C -1.83 -1.74 3.27; H -1.89 -1.10 4.16; H -2.17 -2.76 3.55; N -2.68 -1.16 2.24; C -2.77 -2.04 1.07; H -1.81 -2.09 0.54; H -3.07 -3.07 1.37; H -3.51 -1.65 0.37; C -4.03 -0.90 2.75; H -4.56 -1.84 3.00; H -3.97 -0.28 3.66; H -4.61 -0.35 2.00; Al -1.20 0.84 1.96; C 0.22 2.19 1.38; H 0.93 2.36 2.21; H 0.84 2.10 0.46; H -0.35 3.12 1.24; C -2.24 1.75 3.36; H -3.28 1.97 3.07; H -1.77 2.72 3.59; H -2.30 1.20 4.32; C -1.97 0.77 -0.07; H -2.76 1.22 0.56; H -1.68 1.57 -0.77; H -2.46 -0.03 -0.64"}], "lowest_complexes_found": [{"what": "the products' complex", "enthalpy_over_the_free_reactants_at_298_K_kJ_mol": {"ωB97M-V": -236.3, "PW6B95-D3(BJ)": -234.6, "PBE0-D3(BJ)": -223.8, "r²SCAN-D4": -224.9, "range": "12.5 kJ/mol, 5% of their mean size", "signs": "agree"}, "entropy_at_298_K_J_mol_K": -200.7, "parting": ["Cu–O 2.16 Å, order 0.31; summed over that group's 2 donor atoms, 0.46", "Al–C 4.38 Å, order 0.00"], "forming": ["Cu–C 1.96 Å, order 1.03", "Al–O 1.80 Å, order 0.76"], "other_bonds_between_the_two": ["O–Al 1.83 Å, order 0.61"], "charge_on_the_first_reactants_atoms_e": 0.36, "spin_on_them": 0.77}, {"what": "the reactants' complex", "enthalpy_over_the_free_reactants_at_298_K_kJ_mol": {"ωB97M-V": -152.3, "PW6B95-D3(BJ)": -153.5, "PBE0-D3(BJ)": -148.1, "r²SCAN-D4": -146.7, "range": "6.8 kJ/mol, 5% of their mean size", "signs": "agree"}, "entropy_at_298_K_J_mol_K": -199.5, "parting": ["Cu–O 1.96 Å, order 0.50; summed over that group's 2 donor atoms, 0.91", "Al–C 2.02 Å, order 0.94"], "forming": ["Cu–C 2.67 Å, order 0.14", "Al–O 1.87 Å, order 0.51"], "charge_on_the_first_reactants_atoms_e": 0.38, "spin_on_them": 1.0}]}], "rates": {"°C": [100, 200, 300, 400], "log10_rate_constant_cm3_per_molecule_and_s": {"ωB97M-V": [-9.7, -10.8, -11.8, -12.4], "PW6B95-D3(BJ)": [-9.5, -9.7, -10.6, -11.4], "PBE0-D3(BJ)": [-9.9, -11.1, -12.0, -12.6], "r²SCAN-D4": [-9.7, -10.7, -11.7, -12.3], "range": [0.4, 1.4, 1.4, 1.2]}, "ωB97M-V_log10_chance_per_collision": [-0.2, -1.4, -2.4, -3.0], "ωB97M-V_limited_at_300_°C_by": "a saddle", "ωB97M-V_tunnelling_factor_at_the_highest_saddle": [1.0, 1.0, 1.0, 1.0]}, "doubts": ["Some of these results are doubtful; see the notes after them."], "notes_on_the_results": {"doubts": ["Its highest saddle lies below the free reactants in electronic energy, where transition-state theory overstates the rate. No barrier was sought on the way into the complex before it.", "At 100 °C and 1 bar a complex's free energy in ωB97M-V is 89 kJ/mol under both the free reactants' and the products'. So once collisions have cooled it the pair can be held there, and the products may come far more slowly than this rate, which counts only free reactants."]}, "run_times": ["search over shapes, conformers and spins, with the learned potential OrbMol-v2, 2 runs (28 to 39 atoms): 110 to 197 s each on 16 vCPUs (AMD EPYC).", "ωB97X-D3(BJ) relaxations and vibrations, and single points in four functionals, in PySCF (39 atoms): 6,426 s on 32 vCPUs (AMD EPYC).", "search over shapes, conformers and spins, with the learned potential OrbMol-v2, 2 runs (13 to 24 atoms): 26 to 75 s each on 4 vCPUs (AMD EPYC).", "ωB97X-D3(BJ) relaxations and vibrations, and single points in four functionals, in PySCF (13 atoms): 320 s on 4 vCPUs (AMD EPYC).", "ωB97X-D3(BJ) relaxations and vibrations, and single points in four functionals, in PySCF, 2 runs (24 to 28 atoms): 2,489 to 2,961 s each on 8 vCPUs (AMD EPYC, Intel Xeon).", "search for a reaction's path, with the learned potential OrbMol-v2 (52 atoms): 7,522 s on 16 vCPUs (AMD EPYC).", "ωB97X-D3(BJ) saddle search and vibrations, and single points in four functionals, in PySCF, 2 runs (52 atoms): 22,727 to 32,176 s each on 32 vCPUs (AMD EPYC, Intel Xeon).", "ωB97X-D3(BJ) relaxation of a complex, its vibrations, and single points in four functionals, in PySCF, 4 runs (52 atoms): 23,574 to 31,709 s each on 32 vCPUs (AMD EPYC, Intel Xeon).", "search for a reaction's path, with the learned potential OrbMol-v2 (52 atoms): 4,516 s on 32 vCPUs (AMD EPYC)."]}